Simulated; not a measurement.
{"material": "a (001) superlattice of perovskite SrTiO₃ and CaTiO₃, with 1 and 1 planes of cations in turn, stress-free", "wanted": "its energy against competing phases", "series": ["a (001) superlattice of perovskite SrTiO₃ and another oxide, with 1 and 1 planes of cations in turn, stress-free: that oxide changes", "a (hkl) superlattice of perovskite SrTiO₃ and CaTiO₃, with 1 and 1 planes of cations in turn, stress-free: the layers' plane changes", "a (001) superlattice of perovskite SrTiO₃ and CaTiO₃, stress-free: the number of planes of each changes"], "method": "Plane-wave PAW DFT in VASP 6.6.1 (a patched build, r10), at 0 K and without spin, in a neutral periodic cell, Sr₄Ca₄Ti₈O₂₄. It has a cutoff of 600 eV, mostly the GW potentials, a correction for Pulay stress, and 8 k-points, moved a quarter of a step off Γ. The learned potential PET-MAD searched for distortions from 34 shaken starts, and PBEsol relaxed its lowest 2 minima and went on from the lowest. Each functional relaxed the atoms and the lattice itself, and went on downhill wherever a vibration at Γ was unstable, alone or with a strain, whose stiffness was taken from the learned potential. So only distortions with this cell's period were tried. Each other phase has its own search and relaxations, in a cell and on a k-mesh of its own. HSE06's energies are for the r²SCAN+rVV10 structures, as PBEsol's on a fine k-mesh plus the hybrid's change from it on a coarse one.", "definitions": "A formula unit is that of the undoped host, SrTiO₃, with its share of any added or missing atoms. Energies have no zero-point or thermal part, and no surfaces. A cell's framework is the bonds of the cations on Ti's sites, up to 1.3 times each one's mean length. The cell counts as its phase while it keeps most of the ideal framework's bonds, gains few others, and keeps roughly its shape, so it may be tilted, distorted, or rebuilt around a dopant. Coordinations are Hoppe's effective ones. Other compounds of these elements, which weren't tried, may lie lower.", "known_errors": ["These energies have no check against measurements for such oxides.", "No superlattice has a check against measurements.", "In four cases, finer k-meshes moved these energies by up to 1.5 meV per formula unit (6% of that difference), and HSE06's by up to 4 meV (1% of that one).", "The learned potential slightly favours polar forms. Of the first 135 cells that were searched again from another seed, two ended lower, by 1 and 4 meV per formula unit. "], "a_formula_unit_could_split_into": {"perovskite SrTiO₃": 0.5, "perovskite CaTiO₃": 0.5}, "its energy over the compounds into which it could split, in meV per formula unit": {"r²SCAN+rVV10": 70.4, "PBEsol": 61.4, "LDA": 69.3, "HSE06": 60.1, "methods_agree_on_the_sign": "yes"}, "each_phase_in_r²SCAN+rVV10": {"perovskite": {"space_group": "Pmc2_1", "a_b_c_A": [3.865, 3.865, 3.848], "volume_per_formula_unit_A3": 57.48, "mean_bond_A_and_coordination": {"Sr": [2.661, 9.8], "Ca": [2.54, 8.7], "Ti": [1.948, 5.9]}, "framework's_bonds": {"ideal": 48, "lost": 0, "new": 0}, "largest_shift_from_an_ideal_site_A": 0.38, "HSE06_gap_eV": 3.87}, "perovskite SrTiO₃": {"space_group": "Cc", "a_b_c_A": [3.899, 3.899, 3.894], "volume_per_formula_unit_A3": 59.2, "mean_bond_A_and_coordination": {"Sr": [2.743, 11.7], "Ti": [1.949, 5.9]}, "framework's_bonds": {"ideal": 24, "lost": 0, "new": 0}, "largest_shift_from_an_ideal_site_A": 0.13, "HSE06_gap_eV": 3.49}, "perovskite CaTiO₃": {"space_group": "Pnma", "a_b_c_A": [3.813, 3.813, 3.802], "volume_per_formula_unit_A3": 55.25, "mean_bond_A_and_coordination": {"Ca": [2.462, 7.7], "Ti": [1.953, 6.0]}, "framework's_bonds": {"ideal": 24, "lost": 0, "new": 0}, "largest_shift_from_an_ideal_site_A": 0.44, "HSE06_gap_eV": 3.97}}, "run_times": ["a search with the learned potential PET-MAD, 3 runs (20 to 40 atoms): 93 to 308 s each on 16 vCPUs (AMD EPYC).", "PBEsol relaxation in VASP, 3 runs (40 atoms): 161 to 509 s each on 32 vCPUs (AMD EPYC, Intel Xeon).", "PBEsol forces on displaced atoms in VASP, 3 runs (40 atoms): 879 to 1,687 s each on 32 vCPUs (AMD EPYC, Intel Xeon).", "r²SCAN+rVV10 relaxation in VASP (40 atoms): 1,003 s on 32 vCPUs (AMD EPYC).", "PBEsol permittivity and Born charges by perturbation theory in VASP, 2 runs (40 atoms): 1,399 to 2,279 s each on 32 vCPUs (AMD EPYC, Intel Xeon).", "r²SCAN+rVV10 forces on displaced atoms in VASP, 3 runs (40 atoms): 732 to 1,307 s each on 32 vCPUs (AMD EPYC).", "r²SCAN+rVV10 relaxation under constant forces in VASP, 2 runs (40 atoms): 790 to 1,693 s each on 32 vCPUs (AMD EPYC, Intel Xeon).", "r²SCAN+rVV10 levels on a fine mesh in VASP (40 atoms): 770 s on 32 vCPUs (AMD EPYC).", "PBEsol relaxation under constant forces in VASP (40 atoms): 757 s on 32 vCPUs (AMD EPYC).", "PBEsol levels on a fine mesh in VASP, 2 runs (40 atoms): 643 to 666 s each on 32 vCPUs (AMD EPYC).", "LDA relaxation in VASP (40 atoms): 558 s on 32 vCPUs (AMD EPYC).", "LDA forces on displaced atoms in VASP, 2 runs (40 atoms): 233 to 1,759 s each on 32 vCPUs (AMD EPYC, Intel Xeon).", "LDA permittivity and Born charges by perturbation theory in VASP (40 atoms): 1,326 s on 32 vCPUs (AMD EPYC).", "LDA relaxation under constant forces in VASP (40 atoms): 423 s on 32 vCPUs (AMD EPYC).", "LDA levels on a fine mesh in VASP (40 atoms): 445 s on 32 vCPUs (AMD EPYC).", "HSE06 single point in VASP, 3 runs (20 to 40 atoms): 371 to 1,138 s each on 32 vCPUs (AMD EPYC).", "dielectric-dependent hybrid single point in VASP (40 atoms): 732 s on 32 vCPUs (Intel Xeon).", "PBEsol relaxation in VASP, 4 runs (20 atoms): 103 to 316 s each on 16 vCPUs (AMD EPYC, Intel Xeon).", "PBEsol forces on displaced atoms in VASP, 4 runs (20 atoms): 582 to 1,289 s each on 16 vCPUs (AMD EPYC).", "r²SCAN+rVV10 relaxation in VASP, 3 runs (20 atoms): 293 to 1,237 s each on 16 vCPUs (AMD EPYC).", "PBEsol permittivity and Born charges by perturbation theory in VASP, 2 runs (20 atoms): 872 to 1,308 s each on 16 vCPUs (AMD EPYC).", "r²SCAN+rVV10 forces on displaced atoms in VASP, 6 runs (20 atoms): 498 to 1,066 s each on 16 vCPUs (AMD EPYC, Intel Xeon).", "LDA relaxation in VASP, 2 runs (20 atoms): 141 to 856 s each on 16 vCPUs (AMD EPYC).", "LDA forces on displaced atoms in VASP, 4 runs (20 atoms): 135 to 623 s each on 16 vCPUs (AMD EPYC).", "PBEsol levels on a fine mesh in VASP, 2 runs (20 atoms): 107 to 176 s each on 16 vCPUs (AMD EPYC, Intel Xeon)."]}